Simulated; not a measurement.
{"formula": "BaNiSi", "space_group": "Cmce", "property": "Bader charges", "method": {"name": "r²SCAN, with Bader's analysis of the density", "program": "our DFT code", "known_error": "In our tests on over 100 crystals, our DFT code's and VASP's mean charges of an element differed by 0.01 e in the median, and by about 0.3 e at most, in perchlorates, where our DFT code's match a calculation with all the electrons."}, "notes": ["A Bader charge is not an oxidation state: in a salt it's usually smaller, and in an alloy it also counts how the atoms share the space.", "Our own script averages the atoms' charges, and gives any maximum of the density on a bond between two like atoms of a non-metal or metalloid to those atoms.", "Electrons between the atoms, as in an electride, count as an atom's unless the density has a maximum there."], "structure": {"cell": {"a": 10.244, "b": 7.551, "c": 7.543}, "sites": [["Ba", "8d", 0.1899, 0, 0], ["Ni", "8f", 0, 0.1196, 0.3802], ["Si", "8f", 0, 0.1731, 0.6733]], "relaxed_in": "r²SCAN", "starting_structure": "a guess, made by putting other elements into another crystal's structure, and relaxing or resizing it with learned potentials"}, "values": {"mean_charges_e": {"Ba": 1.22, "Ni": -0.82, "Si": -0.4}, "mean_basin_volumes_Å3": {"Ba": 28.4, "Ni": 20.1, "Si": 24.3}}, "ground_state": {"method": "r²SCAN", "program": "our DFT code", "energy_above_hull_meV_per_atom": 7, "magnetic_order": "none"}, "notes_on_the_results": {"notes": ["The remaining notes are on the crystal's structure and ground state.", "The crystal lies 7 meV per atom above another structure of this formula, one from our own calculations in space group C2/m."]}, "run_times": {"this_property": ["Our DFT code, r²SCAN single point with Bader charges (12 atoms, 300 k-points): 16 s on 16 vCPUs (AMD EPYC)."]}}